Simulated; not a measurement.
{"formula": "MnGaCr4S8", "space_group": "F-43m", "property": "Bader charges", "method": {"name": "r²SCAN, with Bader's analysis of the density", "program": "our DFT code", "known_error": "In our tests on over 100 crystals, our DFT code's and VASP's mean charges of an element differed by 0.01 e in the median, and by about 0.3 e at most, in perchlorates, where our DFT code's match a calculation with all the electrons."}, "notes": ["Sites are numbered by element in the order of the structure's list, and are given only where an element's atoms differ by 0.05 e or more.", "A Bader charge is not an oxidation state: in a salt it's usually smaller, and in an alloy it also counts how the atoms share the space.", "Our own script averages the atoms' charges, and gives any maximum of the density on a bond between two like atoms of a non-metal or metalloid to those atoms.", "Electrons between the atoms, as in an electride, count as an atom's unless the density has a maximum there.", "The remaining notes are on the crystal's structure and ground state.", "Without a U, r²SCAN can turn an insulating sulfide or selenide with moments into a metal, as r²SCAN did GaV₄S₈ in our tests, though most such metals had no gap in HSE06 either.", "r²SCAN can give a metal moments that are too large, or that the real one lacks, and can choose the wrong order."], "values": {"mean_charges_e": {"Mn": 1.2, "Ga": 1.26, "Cr": 1.4, "S": -1.01}, "charges_of_unlike_sites_e": {"S1": -0.98, "S2": -1.03}, "mean_basin_volumes_Å3": {"Mn": 13.7, "Ga": 13.8, "Cr": 9.8, "S": 23.5}}, "structure": {"cell": {"a": 10.06}, "sites": [["Mn", "4a", 0, 0, 0], ["Ga", "4c", 0.25, 0.25, 0.25], ["Cr", "16e", 0.6277, 0.6277, 0.6277], ["S", "16e", 0.3841, 0.3841, 0.3841], ["S", "16e", 0.8648, 0.8648, 0.8648]], "relaxed_in": "r²SCAN", "starting_structure": "a guess, made by putting other elements into another crystal's structure, and relaxing or resizing it with learned potentials"}, "ground_state": {"method": "r²SCAN", "program": "our DFT code", "energy_above_hull_meV_per_atom": 13, "magnetic_order": "ferrimagnetic"}, "notes_on_the_results": {"notes": ["The remaining notes are on the crystal's structure and ground state.", "The ground state's Fermi level lies about 1.0 eV above a gap of about 0.4 eV, with 1 electron between them for every 14 atoms."]}, "run_times": {"this_property": ["Our DFT code, r²SCAN single point with Bader charges (14 atoms, 7×7×7 k-mesh, spin-polarised): 74 s on 4 vCPUs (AMD EPYC)."]}}